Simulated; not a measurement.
{"formula": "Mn2Pd9As", "space_group": "P4/mmm", "property": "plasma frequency and Fermi velocity", "method": {"name": "r²SCAN", "program": "The DFT code and BoltzTraP2 26.3.1", "known_error": "In our tests on 28 metals, its plasma frequencies missed the measured ones by 13% in the median and were mostly too high, most of all in the magnets Fe and FeSn, at 1.7 and 2.6 times the measured."}, "notes": ["BoltzTraP2 interpolated the bands from 1836 irreducible k-points. The sums over the Fermi surface are at 300 K, without spin–orbit coupling. The plasma frequency is Drude's, unscreened. All electrons are taken to have one mean free path λ, which isn't calculated. Correlations that make electrons heavier are left out.", "These are the figures of the magnetic order that is given, and can change much with that order.", "The remaining notes are on the crystal's structure and ground state.", "r²SCAN can give a metal moments that are too large, or that the real one lacks, and can choose the wrong order."], "caution": "The crystal's structure or ground state is in some doubt; see the notes after the results.", "values": {"plasma_frequency_eV": 3.6, "rms_fermi_velocity_1e5_m_per_s": 3.27, "resistivity_times_mean_free_path_1e-16_ohm_m2": 14.8, "lowest_plasma_frequency_eV": 3.49, "highest_plasma_frequency_eV": 3.65, "resistivity_times_mean_free_path_along_best_axis_1e-16_ohm_m2": 14.5, "resistivity_times_mean_free_path_along_worst_axis_1e-16_ohm_m2": 15.4, "spin_polarisation_of_current_percent": 13}, "structure": {"cell": {"a": 3.906, "c": 11.729}, "sites": [["Mn", "2g", 0, 0, 0.3359], ["Pd", "1c", 0.5, 0.5, 0], ["Pd", "2e", 0, 0.5, 0.5], ["Pd", "2h", 0.5, 0.5, 0.3329], ["Pd", "4i", 0, 0.5, 0.1666], ["As", "1a", 0, 0, 0]], "relaxed_in": "r²SCAN", "starting_structure": "a guess, made by putting other elements into a known structure and scaling its cell"}, "ground_state": {"method": "r²SCAN", "program": "dft", "energy_above_hull_meV_per_atom": 77, "magnetic_order": "ferromagnetic", "kind_of_order_is_decided_in_this_method": false}, "notes_on_the_results": {"notes": ["The plasma frequency is 3.65 eV in the ab plane and 3.49 along c, with a root mean square of 3.60.", "The resistivity times λ is 14.5 × 10⁻¹⁶ Ω m² in the ab plane and 15.4 along c, with a harmonic mean of 14.8.", "The mean plasma frequency is 2.70 eV for the majority spin and 2.37 eV for the minority spin, which add in squares. In these sums the two spins have 0.27 and 0.42 states per eV and atom, with root-mean-square velocities of 3.90 and 2.78 × 10⁵ m/s. With one relaxation time, the current's spin polarisation is 13%, in favour of the majority spin.", "The remaining notes are on the crystal's structure and ground state.", "The magnetic order is undecided, since the lowest states are too close to rank with confidence."]}, "run_times": {"this_property": ["r²SCAN single point with band energies, 16 runs (12 atoms, 648 k-points, spin-polarised): from 22 s (bands at 254 k-points) to 1.9 min (bands at 320 k-points) on 16 vCPUs, summing to 13 min.", "BoltzTraP2, band interpolation and Boltzmann transport, 5 runs (12 atoms, 18 bands): from 7 s (56 irreducible k-points) to 30 s (1,836 irreducible k-points) on 4 vCPUs (AMD EPYC), summing to 67 s.", "Together these used 3.7 vCPU-hours."]}}